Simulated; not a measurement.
{"formula": "CaGa2(SeO3)4", "space_group": "P-1", "property": "band gap", "method": {"name": "HSE06, without phonons or spin–orbit coupling, but for the values that name the coupling", "program": "dft", "known_error": "In our tests on crystals other than halides to which it gave 4 to 6 eV, HSE06 missed 14 measured band gaps by 0.4 eV on average, nearly always too narrow, and 28 edges of absorption by as much, either way."}, "notes": ["HSE06's band edges were sought on its k-mesh, at points where the ground state's bands lie at or near their edges, and where its own levels pointed to a narrower gap. So a place that symmetry doesn't fix is usually taken from those bands, and is only rough.", "Coordinates of k are in the reciprocal axes of the conventional cell."], "values": {"band_gap_eV": 5.7, "gap_type": "indirect, but nearly direct", "valence_top_at": "Γ", "conduction_bottom_at": "near k = (0.24, 0.35, −0.39)", "least_direct_gap_eV": 5.72, "least_direct_gap_at": "near k = (0.22, 0.22, −0.35)", "band_gap_with_spin_orbit_eV": 5.7}, "structure": {"cell": {"a": 5.108, "b": 6.839, "c": 14.503, "alpha": 85.51, "beta": 88.85, "gamma": 83.54}, "sites": [["Ca", "2i", 0.0748, 0.001, 0.2497], ["Ga", "1a", 0, 0, 0], ["Ga", "1b", 0, 0, 0.5], ["Ga", "2i", 0.4615, 0.4969, 0.2506], ["Se", "2i", 0.0379, 0.4459, 0.8798], ["Se", "2i", 0.0408, 0.5534, 0.6195], ["Se", "2i", 0.4593, 0.1897, 0.5898], ["Se", "2i", 0.4815, 0.1905, 0.0883], ["O", "2i", 0.0055, 0.2823, 0.972], ["O", "2i", 0.0783, 0.7132, 0.5264], ["O", "2i", 0.1041, 0.6597, 0.2084], ["O", "2i", 0.1825, 0.6582, 0.7082], ["O", "2i", 0.1968, 0.0573, 0.6106], ["O", "2i", 0.2145, 0.9339, 0.887], ["O", "2i", 0.2892, 0.4016, 0.3609], ["O", "2i", 0.2937, 0.0005, 0.4125], ["O", "2i", 0.3005, 0.9955, 0.0845], ["O", "2i", 0.3709, 0.4081, 0.8613], ["O", "2i", 0.3815, 0.2466, 0.1982], ["O", "2i", 0.4926, 0.7594, 0.2987]], "relaxed_in": "r²SCAN", "starting_structure": "a guess, made by putting other elements into another crystal's structure, and relaxing or resizing it with learned potentials"}, "ground_state": {"method": "r²SCAN", "program": "dft", "energy_above_hull_meV_per_atom": 0, "band_gap_eV": 4.68, "magnetic_order": "none"}, "notes_on_the_results": {"notes": ["Spin–orbit coupling doesn't change the gap in r²SCAN on this structure, and so is taken not to change HSE06's."]}, "run_times": {"this_property": ["HSE06 single point with band energies (38 atoms, 12 k-points, bands at 10 k-points): 54 s on 16 vCPUs (AMD EPYC).", "r²SCAN+SOC single point with band energies (38 atoms, 24 k-points, with a search for the band edges over many further k-points): 46 s on 16 vCPUs (AMD EPYC).", "Together these used 27 vCPU-minutes.", "Of these, the runs added for a study of the band edges with spin–orbit coupling (methods run: r²SCAN+SOC) used 12 vCPU-minutes.", "A calculation may also rest on runs that weren't added for it."]}}